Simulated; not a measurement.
{"formula": "AlAsS4", "space_group": "I222", "property": "orbital make-up of the electronic states", "method": {"name": "r²SCAN+rVV10, with Löwdin's projections of the states", "program": "our DFT code", "known_error": "In our tests on 61 crystals, our DFT code and VASP agreed within 0.05 eV on a centre and 1 point on a share nine times in ten, but another choice of orbitals often changes a share by 10 to 60% of itself, and typically moves a centre by 0.1 eV, or by 0.3 for an early metal's d and 0.7 for a metal's p."}, "notes": ["Our DFT code projects the states on free atoms' orbitals, made orthogonal by Löwdin's method, and our own script averages over energy, so counts and shares are approximate.", "A shell's centre is the mean energy of the middle 80% of its filled states, over all its element's atoms, and its marks are the means around their 10% and 90% points. Its count includes its share of the bonds, so a formally empty shell has one too.", "Energies are from the valence-band top, and states are counted down to −17 eV. A shell may have gaps between its marks, so its centre is a mean and needn't be a level. Weight in a distant band can pull a mark far out, and the centre too.", "The shares of the highest filled and the lowest empty state are means over any states that are degenerate with them. Those within 0.3 eV can differ, since a flatter band nearby can outweigh that state.", "The rest of the states lies in shells that aren't named, such as most elements' outer s, or in no orbital, as between the atoms.", "The remaining notes are on the crystal's structure and ground state.", "The gap in r²SCAN+rVV10 is typically 20 to 30% too narrow, by our tests."], "caution": "The crystal's structure or ground state is in some doubt; see the notes after the results.", "values": {"filled_shells": {"Al 3p": {"electrons_per_atom": 1.6, "centre_eV": null, "lower_mark_eV": null, "upper_mark_eV": -1.6}, "As 4s": {"electrons_per_atom": 1.4, "centre_eV": -12.57, "lower_mark_eV": -15.6, "upper_mark_eV": -8.3}, "As 4p": {"electrons_per_atom": 2.7, "centre_eV": null, "lower_mark_eV": null, "upper_mark_eV": -3.6}, "S 3p": {"electrons_per_atom": 4.5, "centre_eV": -2.18, "lower_mark_eV": -5.2, "upper_mark_eV": -0.5}}, "shares_within_0.3_eV_of_the_valence_band_top_percent": {"S 3p": 98, "the rest": 1}, "shares_within_0.3_eV_of_the_conduction_band_bottom_percent": {"S 3p": 62, "As 4s": 28, "Al 3p": 4, "the rest": 7}, "shares_of_the_highest_filled_state_percent": {"S 3p": 99, "the rest": 1}, "shares_of_the_lowest_empty_state_percent": {"S 3p": 65, "As 4s": 26, "the rest": 9}}, "structure": {"cell": {"a": 5.825, "b": 5.914, "c": 8.911}, "sites": [["Al", "2a", 0, 0, 0], ["As", "2b", 0.5, 0, 0], ["S", "8k", 0.2383, 0.2923, 0.3714]], "relaxed_in": "r²SCAN+rVV10", "starting_structure": "a guess, made by putting other elements into another crystal's structure, and relaxing or resizing it with learned potentials"}, "ground_state": {"method": "r²SCAN+rVV10", "program": "our DFT code", "energy_above_hull_meV_per_atom": 101, "magnetic_order": "none"}, "notes_on_the_results": {"notes": ["Part of Al 3p lies far down, among the s bands, which pull its lower mark down to −14.2 eV, and can pull its centre too, which comes out at −6.49 eV, so neither is given as a value.", "Part of As 4p lies far down, among the s bands, which pull its lower mark down to −12.9 eV, and can pull its centre too, which comes out at −6.63 eV, so neither is given as a value.", "The remaining notes are on the crystal's structure and ground state.", "Another structure of this formula, one built by analogy with a form of AlPS₄, in space group P-42c, lies 14 meV per atom below the crystal."]}, "run_times": {"this_property": ["Our DFT code, r²SCAN+rVV10 single point with density of states (6 atoms, 6×6×6 k-mesh, 13×13×13 k-mesh for the density of states): 21 s on 16 vCPUs (AMD EPYC)."]}}